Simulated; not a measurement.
{"material": "F-43m CdS(110) on I4₁/amd ThCl₄(101)", "family": "junctions of semiconductors and insulators", "design": {"substrate": "ThCl4", "film": "CdS F-43m", "fit": 1}, "method": "One abrupt interface between two stoichiometric slabs in vacuum, at 0 K, with the film strained to the substrate. Each crystal was relaxed beforehand in r²SCAN+rVV10 in VASP. The learned potential PET-MAD ranked its faces and endings, and with D3 chose the arrangement, and but for a ferromagnet set the film's thinning and inner displacements and each slab's far face, which DFT holds as they are. r²SCAN+rVV10 in our DFT code (PAW, 480 eV, dipole correction) relaxed up to 6 Å on each side of the interface, and the same atoms of each slab alone, for up to three pairs of endings. The values are those of the pair with the highest work of separation less what its two cuts cost in the potential. Band edges are those of the unstrained bulk crystals in HSE06, plus any spin–orbit shift from r²SCAN in VASP, lined up by the atoms' potentials in each slab's middle, and followed to the interface along any field there.", "check_against_measurements": {"summary": "The valence offsets were compared with published measurements on 103 pairs, whatever face was measured, and the conduction offsets on 40, many of them derived from measured gaps. They were 0.91 and 0.93 eV off (root mean square). Half of the valence offsets were within 0.38 eV, but 19 missed by over 1 eV, and the worst by 3.9 eV. Sorted afterwards, those with a face that is said to be made neutral by a partly filled plane, or with a warning of a field, did no better than predicting no change, and those with a gap of over 6 eV were about 1.2 eV off. The work and the dipole are unchecked. About a fifth of the library was added after this comparison: most of its magnets, ordered alloys and semimetals, every crystal of over 24 atoms, and those with Pr, Nd or a noble gas.", "properties": {"valence offset": {"bar": "missed, with a mean error in a change of 0.92 eV, against a bar of 0.35 and 1.76 for predicting no change", "least_change_taken_as_resolved": "0.95 eV"}, "conduction offset": {"bar": "missed, with a mean error in a change of 0.70 eV, against a bar of 0.35 and 1.42 for predicting no change", "least_change_taken_as_resolved": "0.95 eV"}}}, "known_limit": "Our DFT code often warns that a k-mesh, which is shifted off Γ, lacks the crystal's symmetry. For 107 bulk crystals with that warning, the HSE06 gaps were within 0.1 eV of VASP's. Its effect on the slabs is untested.", "warnings": ["Nothing tests whether the two crystals would react, or whether this interface could be grown. Other faces, endings or oxygen contents can give very different values."], "substrate": {"formula": "ThCl4", "space_group": "I4_1/amd", "lattice_lengths_A": [8.504, 8.504, 7.486], "face": "(101)", "cells_in_the_ending": 1, "outer_planes_before_relaxing": "Cl, Cl at 0.5 Å, Cl₂ at 0.9 Å, Th at 1.3 Å", "hse06_gap_eV": 5.08, "spin_orbit_coupling_included": true, "bare_ionisation_energy_eV": 8.57, "bare_electron_affinity_eV": 3.49}, "film": {"formula": "CdS", "space_group": "F-43m", "lattice_lengths_A": [5.862, 5.862, 5.862], "face": "(110)", "cells_in_the_ending": 1, "outer_planes_before_relaxing": "CdS, CdS at 2.1 Å", "hse06_gap_eV": 2.11, "spin_orbit_coupling_included": true, "bare_ionisation_energy_eV": 6.64, "bare_electron_affinity_eV": 4.53}, "fit": "2 cells of CdS(110) on 1 of ThCl₄(101), with [1-1-2] along [1-1-1], in 48.2 Å² and 84 atoms; the film is strained by +2.6% and −3.4% in the plane and +1.1% along its normal", "values": {"valence_offset_eV": 1.47, "conduction_offset_eV": -1.5, "work_of_separation_J_per_m2": 0.38, "shortest_distance_across_A": 2.7, "interface_dipole_eV": -0.46, "alignment": "straddling (type I), with the lower conduction edge in CdS and the higher valence edge in CdS"}, "standard_errors": {}, "definitions": {"valence_offset_eV": "The film's valence edge less the substrate's.", "conduction_offset_eV": "The film's conduction edge less the substrate's.", "work_of_separation_J_per_m2": "The energy to part the interface into two relaxed slabs, with the film still strained.", "shortest_distance_across_A": "The shortest distance between an atom of the substrate and one of the film.", "interface_dipole_eV": "How far joining raises the film's levels against the substrate's, from where a common vacuum level puts them."}, "search": ["the learned potential PET-MAD, with D3's dispersion, relaxed 32 placings, and has a work of separation of 0.41 J/m² for this one", "ThCl₄ ends, before relaxing and in one cell of its face, in Cl, Cl at 0.5 Å, Cl₂ at 0.9 Å, Th at 1.3 Å", "CdS ends, before relaxing and in one cell of its face, in CdS, CdS at 2.1 Å"], "other_endings": [], "bonding": "shortest distance across 2.70 Å (Cd–Cl, the film's atom first); contacts within 1.17 times their covalent radii and 0.7 Å of both atoms' shortest: Cd–Cl 2.1 per nm² at 2.70 Å, S–Th 2.1 per nm² at 3.04 Å", "structure": {"cell_A": [[7.083, 0.0, 0.0], [1.978, 6.801, 0.0], [0.0, 0.0, 57.6]], "symbols": "Cl Cl Cl Cl Th Th Cl Cl Cl Cl Cl Cl Cl Cl Th Th Cl Cl Cl Cl Cl Cl Cl Cl Th Th Cl Cl Cl Cl Cl Cl Cl Cl Th Th Cl Cl Cl Cl Cd S Cd S Cd S Cd S Cd S Cd S Cd S Cd S Cd S Cd S Cd S Cd S Cd S Cd S Cd S Cd S Cd S Cd S Cd S Cd S Cd S Cd S", "substrate_atoms": 40, "positions_from_the_learned_potential_A": [[1.33, 1.01, 6.74], [4.93, 3.7, 7.55], [4.72, 0.2, 7.99], [1.52, 4.47, 8.0], [2.76, 2.07, 8.58], [6.34, 4.75, 9.75], [4.4, 6.6, 10.27], [7.58, 2.38, 10.28], [4.15, 3.11, 10.67], [8.22, 6.18, 11.12], [6.01, 4.51, 12.69], [1.1, 0.82, 13.23], [2.73, 4.03, 13.59], [4.64, 1.5, 13.59], [7.91, 5.94, 14.02], [2.39, 1.8, 15.42], [7.57, 3.7, 15.85], [5.67, 6.24, 15.85], [0.15, 0.11, 16.21], [4.29, 3.22, 16.76], [2.05, 1.54, 18.31], [6.2, 4.65, 18.85], [5.86, 1.07, 19.21], [2.66, 5.33, 19.21], [3.96, 2.97, 19.64], [7.5, 5.63, 21.04], [3.62, 0.73, 21.47], [1.71, 3.27, 21.47], [5.25, 3.94, 21.83], [0.34, 0.25, 22.37], [7.08, 5.46, 23.92], [2.33, 1.49, 24.5], [3.78, 4.76, 24.67], [5.9, 2.37, 24.89], [2.0, 6.73, 25.23], [3.58, 2.61, 26.65], [1.48, 4.33, 26.85], [4.93, 0.26, 27.08], [1.29, 0.9, 27.53], [5.11, 4.48, 27.85], [3.27, 4.5, 50.24], [8.2, 5.55, 50.86], [7.14, 4.75, 48.73], [7.3, 2.22, 48.58], [3.58, 4.74, 46.5], [8.27, 5.61, 46.58], [7.16, 4.77, 44.46], [7.32, 2.23, 44.45], [3.61, 4.77, 42.36], [8.31, 5.63, 42.36], [7.16, 4.77, 40.27], [7.32, 2.23, 40.27], [3.61, 4.77, 38.17], [8.31, 5.63, 38.17], [7.16, 4.77, 36.08], [7.32, 2.23, 36.08], [3.62, 4.74, 34.0], [8.34, 5.65, 34.04], [7.24, 4.8, 31.92], [7.26, 2.26, 31.92], [3.53, 4.7, 30.03], [8.32, 5.59, 29.86], [5.82, 1.1, 50.24], [3.67, 2.15, 50.86], [2.61, 1.35, 48.73], [4.75, 5.62, 48.58], [6.14, 1.34, 46.5], [3.74, 2.21, 46.58], [2.63, 1.37, 44.46], [4.76, 5.63, 44.45], [6.17, 1.37, 42.36], [3.77, 2.23, 42.36], [2.63, 1.37, 40.27], [4.76, 5.63, 40.27], [6.17, 1.37, 38.17], [3.77, 2.23, 38.17], [2.63, 1.37, 36.08], [4.76, 5.63, 36.08], [6.12, 1.38, 34.01], [3.72, 2.21, 33.92], [2.52, 1.33, 31.81], [4.83, 5.63, 31.95], [5.88, 1.18, 30.13], [3.63, 2.17, 29.67]], "relaxed_positions_A": [[1.33, 1.01, 6.74], [4.93, 3.7, 7.55], [4.72, 0.2, 7.99], [1.52, 4.47, 8.0], [2.76, 2.07, 8.58], [6.34, 4.75, 9.75], [4.4, 6.6, 10.27], [7.58, 2.38, 10.28], [4.15, 3.11, 10.67], [8.22, 6.18, 11.12], [6.01, 4.51, 12.69], [1.1, 0.82, 13.23], [2.73, 4.03, 13.59], [4.64, 1.5, 13.59], [7.91, 5.94, 14.02], [2.39, 1.8, 15.42], [7.57, 3.7, 15.85], [5.67, 6.24, 15.85], [0.15, 0.11, 16.21], [4.29, 3.22, 16.76], [2.05, 1.54, 18.31], [6.2, 4.65, 18.85], [5.86, 1.07, 19.21], [2.66, 5.33, 19.21], [3.96, 2.97, 19.64], [7.5, 5.63, 21.04], [3.62, 0.73, 21.47], [1.71, 3.27, 21.47], [5.25, 3.94, 21.83], [0.34, 0.25, 22.37], [7.08, 5.47, 23.91], [2.35, 1.48, 24.52], [3.77, 4.76, 24.67], [5.91, 2.38, 24.92], [2.01, 6.73, 25.24], [3.59, 2.62, 26.67], [1.48, 4.32, 26.84], [4.92, 0.26, 27.07], [1.28, 0.91, 27.54], [5.09, 4.51, 27.86], [3.27, 4.51, 50.26], [8.2, 5.55, 50.87], [7.14, 4.76, 48.75], [7.3, 2.23, 48.6], [3.58, 4.75, 46.51], [8.27, 5.61, 46.59], [7.15, 4.78, 44.47], [7.32, 2.24, 44.47], [3.61, 4.78, 42.38], [8.3, 5.64, 42.38], [7.15, 4.78, 40.28], [7.32, 2.24, 40.28], [3.61, 4.78, 38.19], [8.3, 5.64, 38.19], [7.15, 4.78, 36.09], [7.32, 2.24, 36.09], [3.62, 4.75, 34.02], [8.33, 5.65, 34.05], [7.24, 4.8, 31.93], [7.26, 2.26, 31.93], [3.53, 4.69, 30.06], [8.31, 5.57, 29.85], [5.82, 1.11, 50.26], [3.67, 2.15, 50.87], [2.6, 1.36, 48.75], [4.75, 5.63, 48.6], [6.13, 1.35, 46.51], [3.74, 2.21, 46.59], [2.62, 1.37, 44.47], [4.76, 5.64, 44.47], [6.17, 1.37, 42.38], [3.77, 2.24, 42.38], [2.62, 1.37, 40.28], [4.76, 5.64, 40.28], [6.17, 1.37, 38.19], [3.77, 2.24, 38.19], [2.62, 1.37, 36.09], [4.76, 5.64, 36.09], [6.13, 1.38, 34.03], [3.72, 2.21, 33.94], [2.52, 1.33, 31.84], [4.83, 5.63, 31.97], [5.89, 1.16, 30.14], [3.64, 2.17, 29.69]], "largest_force_eV_per_A": 0.045}, "run_times": ["structure search with the learned potential PET-MAD and D3 (84 atoms): 261 s on 16 vCPUs (AMD EPYC).", "r²SCAN+rVV10 potentials and edges of a bulk crystal in our DFT code, 2 runs (2 to 10 atoms): 5 to 13 s each on 16 vCPUs (AMD EPYC, Intel Xeon).", "HSE06 band edges of a bulk crystal in our DFT code, 2 runs (2 to 10 atoms): 7 to 11 s each on 16 vCPUs (AMD EPYC, Intel Xeon).", "r²SCAN+rVV10 relaxation of a slab in our DFT code, 3 runs (40 to 84 atoms): 40 to 250 s each on 16 vCPUs (AMD EPYC).", "r²SCAN+rVV10 single point of a slab in our DFT code, 3 runs (40 to 84 atoms): 53 to 76 s each on 16 vCPUs (AMD EPYC, Intel Xeon)."]}